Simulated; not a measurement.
{"formula": "BaRhF5", "space_group": "P2_12_12_1", "property": "lattice thermal conductivity", "of": {"temperature_K": 300}, "method": {"name": "the phonons' Boltzmann equation with three-phonon, four-phonon and isotope scattering, and wave-like tunnelling between branches, on forces from r²SCAN", "program": "The DFT code, phono3py 4.13 and FourPhonon 1.3, with our own scripts for the force constants", "known_error": "In our test of r²SCAN near 300 K on 44 crystals that are bonded in three dimensions, it lay typically 13% above single crystals' measured values and 50% above polycrystals', and one in ten was off by a factor of 2."}, "notes": ["The crystal is taken as perfectly ordered, and any mixing of its elements on one kind of site, as in a solid solution, would usually lower the conductivity, and greatly if their masses differ widely.", "The conductivity is a mean over directions, for the perfect lattice as it is at 0 K, whether or not that survives to this temperature.", "The force constants were fitted to the forces in 70 randomly displaced supercells, with Born charges found by perturbation theory with r²SCAN.", "The strongest bonds set the cubic forces' share, which says little of a loosely held atom.", "The carriers' medians are weighted by the heat that each mode carries, and that of the free path needn't be the product of the other two. These medians follow whichever modes still carry the heat, so more scattering can raise them.", "Branches are counted from the lowest at each wavevector.", "The phonons' mesh has 189 wavevectors, and a listed mode's share of the heat is that of all its equivalent wavevectors together. The modes nearest Γ also stand for the longer waves that the mesh misses, so their shares, and those of the lowest frequencies, depend on the mesh.", "Tunnelling between branches is in the conductivity, and is left out of the shares of the heat and of the medians.", "Wavevectors q are in the reciprocal axes of the conventional cell.", "The remaining notes are on the crystal's structure and ground state.", "In our tests on compounds of Rh, Ir, Pd, Pt or Au with oxygen or a halogen, the gap in r²SCAN was typically 30 to 50% narrower than HSE06's, which may itself be too wide."], "caution": "Some of these results are doubtful; see the notes after them.", "values": {"conductivity_W_per_m_K": 1.3, "conductivity_by_axis_W_per_m_K": {"a": 1.3, "b": 1.4, "c": 1.3}, "isotopically_pure_conductivity_W_per_m_K": 1.3, "conductivity_in_100_nm_grains_W_per_m_K": 1.2, "conductivity_by_axis_within_one_100_nm_grain_W_per_m_K": {"a": 1.2, "b": 1.2, "c": 1.1}, "frequency_below_which_heat_is_carried_in_100_nm_grains_cm-1": {"50%": 46, "90%": 123}, "percent_of_heat_by_the_lowest_three_branches_in_100_nm_grains": 52, "lattice_thermal_diffusivity_mm2_per_s": 0.54, "isochoric_heat_capacity_MJ_per_m3_K": 2.47, "heat_carriers": {"median_free_path_nm": 11, "median_speed_km_per_s": 1.9, "median_lifetime_ps": 4.5, "percent_of_heat_capacity_that_carries_half_the_heat": 0.92}, "frequency_below_which_heat_is_carried_cm-1": {"50%": 43, "90%": 108}, "percent_of_heat_by_frequency_cm-1": {"0 to 25": 21, "25 to 50": 41, "50 to 75": 19, "75 to 100": 8, "100 to 125": 3, "125 to 150": 1, "150 to 175": 1, "175 to 200": 1, "200 to 225": 1, "over 225": 4}, "percent_of_heat_by_branch": {"1": 23, "2": 21, "3": 12, "4": 7, "5": 15, "6": 2, "7 to 84": 21}, "modes_that_carry_the_most_heat": [{"branch": 5, "at": "q = (0, 1/7, 1/3)", "equivalent_wavevectors": 4, "frequency_cm-1": 46, "speed_km_per_s": 3.8, "lifetime_ps": 7.1, "percent_of_heat": 3.7}, {"branch": 5, "at": "q = (0, 0, 1/3)", "equivalent_wavevectors": 2, "frequency_cm-1": 36, "speed_km_per_s": 4.1, "lifetime_ps": 10, "percent_of_heat": 3.6}, {"branch": 2, "at": "q = (0, 0, 1/3)", "equivalent_wavevectors": 2, "frequency_cm-1": 17, "speed_km_per_s": 2.1, "lifetime_ps": 32, "percent_of_heat": 3.0}, {"branch": 1, "at": "q = (0, 1/7, 0)", "equivalent_wavevectors": 2, "frequency_cm-1": 17, "speed_km_per_s": 2.0, "lifetime_ps": 33, "percent_of_heat": 2.9}, {"branch": 5, "at": "q = (1/9, 0, 1/3)", "equivalent_wavevectors": 4, "frequency_cm-1": 42, "speed_km_per_s": 3.4, "lifetime_ps": 6.3, "percent_of_heat": 2.5}, {"branch": 3, "at": "q = (1/9, 0, 0)", "equivalent_wavevectors": 2, "frequency_cm-1": 26, "speed_km_per_s": 3.3, "lifetime_ps": 12, "percent_of_heat": 2.4}, {"branch": 1, "at": "q = (1/9, 1/7, 1/3)", "equivalent_wavevectors": 8, "frequency_cm-1": 26, "speed_km_per_s": 2.0, "lifetime_ps": 9.4, "percent_of_heat": 2.3}, {"branch": 5, "at": "q = (1/9, 1/7, 1/3)", "equivalent_wavevectors": 8, "frequency_cm-1": 52, "speed_km_per_s": 3.0, "lifetime_ps": 3.9, "percent_of_heat": 2.2}], "heat_capacity_weighted_anharmonic_linewidth_percent_of_frequency": 3.4, "cubic_forces_at_classical_thermal_displacements_percent_of_harmonic": 19, "four_phonon_percent_of_heat_carrying_phonons_scattering": 11, "tunnelling_percent_of_conductivity": 23}, "structure": {"cell": {"a": 4.896, "b": 5.75, "c": 14.093}, "sites": [["Ba", "4a", 0.224, 0.1652, 0.1579], ["Rh", "4a", 0.1703, 0.1502, 0.4161], ["F", "4a", 0.003, 0.3893, 0.5011], ["F", "4a", 0.0197, 0.8918, 0.4906], ["F", "4a", 0.1476, 0.6632, 0.1672], ["F", "4a", 0.1871, 0.0811, 0.8262], ["F", "4a", 0.1964, 0.5934, 0.8333]], "relaxed_in": "r²SCAN", "starting_structure": "a guess, made by putting other elements into another crystal's structure, and relaxing or resizing it with learned potentials"}, "ground_state": {"method": "r²SCAN", "program": "dft", "energy_above_hull_meV_per_atom": 0, "magnetic_order": "none"}, "notes_on_the_results": {"notes": ["The conductivity would be 11% higher without four-phonon scattering, and unchanged in the relaxation-time approximation.", "Our own correction for the longest sound waves, which phono3py's mesh samples poorly, gives 13% of the conductivity.", "The grains' walls are taken to scatter every phonon. The conductivity in grains includes 0.31 W/(m K) of tunnelling, which was calculated again with the walls' scattering added to the modes' widths. The values by axis within one grain include tunnelling.", "Tunnelling isn't calculated again for the mean values without four-phonon scattering and with one isotope of each element, but is held at 0.31 W/(m K).", "By the fitted force constants, the lowest optical mode at Γ is 33 cm⁻¹, moving the atoms mostly along a, with 36% of its kinetic energy on Rh, 33% on F and 32% on Ba; and the lowest mode of the waves that double the cell, at q = (0, 0, 1/2), is 21 cm⁻¹, moving the atoms mostly along a, with 39% of its kinetic energy on Ba, 32% on Rh and 29% on F. Under 40 cm⁻¹ the fit can be off by tens of cm⁻¹, and can hide a weak instability. A mode can be low because its atoms are heavy, so these shares needn't show which atom is held most loosely.", "A separate calculation of its harmonic spectrum, by frozen waves, found no imaginary mode at its own wavevectors."]}, "run_times": {"this_property": ["Drawing of randomly displaced supercells: 3 s on 4 vCPUs (Intel Xeon).", "r²SCAN single point, 74 runs: from 5 s (84 atoms, 3 k-points) to 57 s (140 atoms, 6 k-points) on 16 vCPUs, summing to 21 min.", "r²SCAN DFPT permittivity and Born charges with their ground state (28 atoms, 40 k-points, further k-points of its own for the field's response): 19 s on 16 vCPUs (AMD EPYC).", "phono3py and FourPhonon, phonon Boltzmann transport with three-phonon scattering and randomly sampled four-phonon processes, after a fit of force constants to given forces (28 atoms, 189 three-phonon q-points): 8.8 min on 16 vCPUs (AMD EPYC).", "Together these used 8.1 vCPU-hours."]}}